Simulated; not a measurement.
{"subject": "a clean grain boundary", "material": "IrAl (CsCl type)", "boundary": "Σ29 (520)[001] symmetric tilt boundary", "method": "Plane-wave PAW DFT in our DFT code, at 0 K, without vibrations or spin–orbit coupling. The cell is a periodic bicrystal of 96 atoms, with two equivalent boundaries about 14 Å apart. r²SCAN relaxed its atoms (to 0.01 eV/Å, from a shaken start in place of the program's test for saddles) and its third vector, with the other two held at r²SCAN's bulk lattice. The boundary's energy is the bicrystal's excess over the perfect crystal, on the same k-points in the plane. The work of separation is the energy to part one boundary into two faces in the same repeat, so it has no plastic work and no larger reconstruction. The faces are as the cut leaves them, and may keep part of the boundary. r²SCAN relaxed the faces on a coarser mesh, and their energy is on the bicrystal's. The values in PBEsol and RPBE are single points on r²SCAN's structures, scaled evenly to each method's own bulk volume. The bicrystal's mesh has 72 k-points, a Gaussian smearing of 0.15 eV is extrapolated to none, and the smooth cutoff's middle is 570 eV in r²SCAN, 450 eV in PBEsol and 450 eV in RPBE. The search for lower electronic states was on for these energies.", "search": "Potentials only proposed the structures. 310 trials, many with annealing, varied the grains' slide and the boundary's number of atoms, in repeats of up to 2 coincidence cells, at the crystal's own composition. Most ran on the learned potential NEP89, and the learned potential PET-MAD ranked the best. The first two searches, which were independent, ended on the same energy. r²SCAN relaxed 4 candidates, and this is the lowest that ended soundly, or the simplest within 0.003 J/m² plus 0.7% of it. The cut is the weakest that the potential found among 77 flat and wavy ones, with the two weakest compared in r²SCAN.", "lab_check": "Our energies of conducting compounds' boundaries have no lab check, as we found no usable measurement.", "our_tests": "These are of samples from all our crystals. Of 62 boundaries searched again, about three times as long and from other seeds, 4 fell by 3 to 5% in energy and no other by over 1%. In 30, grains 1.7 times as thick changed the energy by 1.3% on average (at most 6.5%), and the excess volume by 0.03 Å (10% of its mean). Relaxing 13 again, with no symmetry and the program's own tolerances and test for saddles, left 12 within 0.5%, while one grain of the other transformed. On six, VASP's r²SCAN was within 3% of our DFT code's in the work of separation, and in the energy within 4%, or 0.003 J/m² for a twin of 0.02.", "doubts": ["Its work of separation is an upper bound, as a larger repeat or a further search may find a weaker cut."], "geometry": {"relation": "The upper grain is the lower one turned by 180° about the boundary's normal.", "disorientation_deg": 43.6, "lower_grain's_directions": {"x": "[001]", "y": "[2-50]"}, "r²SCAN_lattice_constants_A": [2.994, 2.994, 2.994], "in_series": ["symmetric tilt about [001], at 43.6° (the tilt angle, which is 0° on (100))"]}, "boundary_energy_J_m2": {"r²SCAN": 1.497, "PBEsol": 1.468, "RPBE": 1.279}, "work_of_separation_J_m2": {"r²SCAN": 3.54, "PBEsol": 3.75, "RPBE": 2.95}, "agreement": "The methods agree on the sign of the boundary's energy, and span 15% of r²SCAN's value. The methods agree on the sign of the work of separation, and span 23% of r²SCAN's value.", "r²SCAN_form": {"about": "A bond joins unlike atoms within 3.24 Å, so any between like atoms go uncounted. An atom is disturbed if its nearest shells, of twelve or more atoms, lie, as a root mean square, over a tenth of the shortest bond from their places in either grain. A hole's radius is the distance from its middle to the nearest nucleus. Counts are for one boundary.", "excess_volume_A3_per_A2": 0.54, "repeat_in_coincidence_cells": 1, "repeat's_area_A2": 48.3, "the_boundary's_plane_is": "no mirror or glide plane", "disturbed_atoms_per_nm2": 39.4, "net_bonds_missing_per_nm2": 16.6, "bonds_cut_in_separation_per_nm2": 29.0, "shortest_distances_A": {"bicrystal": {"Al–Al": 2.58, "Al–Ir": 2.46, "Ir–Ir": 2.58}, "bulk": {"Al–Al": 2.99, "Al–Ir": 2.59, "Ir–Ir": 2.99}}, "roomiest_hole's_radius_A": {"bicrystal": 2.23, "bulk": 1.67}}, "r²SCAN_sites": {"about": "The 12 most disturbed of the boundary's unlike sites, and then the bulk's.", "columns": ["element", "height_over_the_boundary_A", "in_each_repeat", "bonds", "shortest_bond_A", "mean_bond_A", "voronoi_volume_A3", "bader_charge_e"], "rows": [["Ir", -0.45, 1, 6, 2.54, 2.56, 14.7, -2.17], ["Al", -0.52, 1, 8, 2.62, 2.73, 16.2, 2.11], ["Al", 0.8, 1, 6, 2.62, 2.66, 16.2, 2.08], ["Al", -0.41, 1, 6, 2.48, 2.52, 13.7, 2.18], ["Ir", 0.78, 1, 6, 2.48, 2.55, 14.1, -2.03], ["Al", -0.69, 1, 8, 2.57, 2.8, 16.9, 2.1], ["Ir", 1.08, 1, 8, 2.52, 2.65, 14.7, -2.56], ["Ir", -1.79, 1, 6, 2.46, 2.59, 14.4, -1.72], ["Ir", -1.06, 1, 8, 2.55, 2.6, 14.4, -2.83], ["Al", -1.95, 1, 6, 2.51, 2.55, 14.9, 2.2], ["Al", 2.11, 1, 6, 2.53, 2.58, 14.7, 2.21], ["Al", 1.4, 1, 8, 2.56, 2.59, 14.1, 2.26], ["Ir", "bulk", null, 8, 2.59, 2.59, 13.4, -2.33], ["Al", "bulk", null, 8, 2.59, 2.59, 13.4, 2.33]]}, "r²SCAN_other_forms": [{"repeat_in_coincidence_cells": 2, "boundary_energy_J_m2": 1.626, "excess_volume_A3_per_A2": 0.53}, {"repeat_in_coincidence_cells": 1, "boundary_energy_J_m2": 1.72, "excess_volume_A3_per_A2": 0.6}], "r²SCAN_structure": {"about": "The relaxed bicrystal, in Cartesian Å. One boundary lies at z = 13.88, and the other at about 0.", "cell": [[2.994, 0.0, 0.0], [0.0, 16.121, 0.0], [0.0, 0.0, 27.765]], "atoms": ["Ir 0.00 10.37 0.78", "Al 1.50 5.47 0.80", "Ir 0.00 0.86 1.08", "Al 1.50 12.35 1.40", "Ir 0.00 7.51 1.57", "Al 1.50 2.81 2.11", "Ir 0.00 14.24 2.30", "Al 1.50 9.47 2.54", "Ir 0.00 4.76 2.83", "Al 1.50 0.02 3.04", "Ir 0.00 11.46 3.45", "Al 1.50 6.77 3.55", "Ir 0.00 1.98 3.97", "Al 1.50 13.44 4.17", "Ir 0.00 8.69 4.51", "Al 1.50 3.98 4.78", "Ir 0.00 15.39 5.09", "Al 1.50 10.67 5.33", "Ir 0.00 5.93 5.59", "Al 1.50 1.19 5.93", "Ir 0.00 12.64 6.19", "Al 1.50 7.89 6.42", "Ir 0.00 3.14 6.72", "Al 1.50 14.58 7.03", "Ir 0.00 9.85 7.27", "Al 1.50 5.10 7.53", "Ir 0.00 0.40 7.89", "Al 1.50 11.82 8.11", "Ir 0.00 7.07 8.34", "Al 1.50 2.33 8.77", "Ir 0.00 13.78 9.00", "Al 1.50 9.00 9.23", "Ir 0.00 4.29 9.44", "Al 1.50 15.76 9.88", "Ir 0.00 10.97 10.01", "Al 1.50 6.25 10.29", "Ir 0.00 1.56 10.72", "Al 1.50 12.92 10.92", "Ir 0.00 8.20 11.19", "Al 1.50 3.54 11.51", "Ir 0.00 14.96 11.80", "Al 1.50 10.07 11.93", "Ir 0.00 5.51 12.10", "Ir 0.00 11.93 12.82", "Al 1.50 0.76 13.20", "Al 1.50 7.46 13.36", "Ir 0.00 2.84 13.43", "Al 1.50 13.89 13.47", "Ir 0.00 5.75 14.67", "Al 1.50 10.66 14.68", "Ir 0.00 15.27 14.97", "Al 1.50 3.77 15.29", "Ir 0.00 8.61 15.45", "Al 1.50 13.32 15.99", "Ir 0.00 1.88 16.19", "Al 1.50 6.65 16.42", "Ir 0.00 11.36 16.71", "Al 1.50 16.10 16.92", "Ir 0.00 4.66 17.33", "Al 1.50 9.35 17.44", "Ir 0.00 14.14 17.85", "Al 1.50 2.68 18.06", "Ir 0.00 7.43 18.39", "Al 1.50 12.14 18.67", "Ir 0.00 0.73 18.97", "Al 1.50 5.45 19.21", "Ir 0.00 10.19 19.47", "Al 1.50 14.93 19.81", "Ir 0.00 3.48 20.07", "Al 1.50 8.23 20.30", "Ir 0.00 12.99 20.61", "Al 1.50 1.55 20.91", "Ir 0.00 6.27 21.16", "Al 1.50 11.02 21.41", "Ir 0.00 15.72 21.78", "Al 1.50 4.31 21.99", "Ir 0.00 9.05 22.22", "Al 1.50 13.79 22.65", "Ir 0.00 2.34 22.88", "Al 1.50 7.13 23.11", "Ir 0.00 11.83 23.32", "Al 1.50 0.36 23.76", "Ir 0.00 5.15 23.89", "Al 1.50 9.87 24.17", "Ir 0.00 14.56 24.61", "Al 1.50 3.20 24.80", "Ir 0.00 7.92 25.07", "Al 1.50 12.58 25.39", "Ir 0.00 1.16 25.69", "Al 1.50 6.05 25.81", "Ir 0.00 10.61 25.98", "Ir 0.00 4.19 26.71", "Al 1.50 15.36 27.08", "Al 1.50 8.66 27.24", "Ir 0.00 13.28 27.31", "Al 1.50 2.23 27.36"]}, "run_times": ["search for the boundary's low forms, on the learned potential NEP89 (in LAMMPS) and the learned potential PET-MAD, 2 runs: 504 to 579 s each on 16 vCPUs (AMD EPYC).", "r²SCAN relaxation of the bulk, in our DFT code (2 atoms): 16 s on 16 vCPUs (AMD EPYC).", "r²SCAN relaxation of one form of the boundary, with single points of it and of the perfect crystal, in our DFT code, 3 runs (96 atoms): 417 to 481 s each on 16 vCPUs (AMD EPYC, Intel Xeon).", "r²SCAN relaxation of one form of the boundary, with single points of it and of the perfect crystal, in our DFT code (192 atoms): 831 s on 32 vCPUs (Intel Xeon).", "r²SCAN single points of the bicrystal and the perfect crystal, in our DFT code, 2 runs (96 atoms): 2,471 to 2,593 s each on 16 vCPUs (AMD EPYC).", "search for the weakest cut, on the learned potential PET-MAD (96 atoms): 65 s on 16 vCPUs (AMD EPYC).", "r²SCAN relaxation and single point of the cleaved cell, in our DFT code, 2 runs (96 atoms): 957 to 1,175 s each on 32 vCPUs (AMD EPYC).", "PBEsol relaxation of the bulk, in our DFT code (2 atoms): 14 s on 16 vCPUs (AMD EPYC).", "PBEsol single points of the bicrystal and the perfect crystal, in our DFT code (96 atoms): 521 s on 16 vCPUs (AMD EPYC).", "PBEsol single point of the cleaved cell, in our DFT code (96 atoms): 254 s on 32 vCPUs (AMD EPYC).", "RPBE relaxation of the bulk, in our DFT code (2 atoms): 12 s on 16 vCPUs (AMD EPYC).", "RPBE single points of the bicrystal and the perfect crystal, in our DFT code (96 atoms): 774 s on 16 vCPUs (AMD EPYC).", "RPBE single point of the cleaved cell, in our DFT code (96 atoms): 344 s on 32 vCPUs (AMD EPYC).", "r²SCAN single points of the bicrystal and the perfect crystal, in our DFT code (192 atoms): 1,086 s on 32 vCPUs (AMD EPYC)."]}